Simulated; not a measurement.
{"material": "Fdd2 Ba₃P₄(110) on P-4m2 AlInAs₂(100) [zincblende (110)]", "family": "junctions of semiconductors and insulators", "design": {"substrate": "AlInAs2", "film": "Ba3P4", "fit": 1}, "method": "One abrupt interface between two stoichiometric slabs in vacuum, at 0 K, with the film strained to the substrate. Indices are on the axes of each space group's standard setting. Each crystal was relaxed beforehand in r²SCAN+rVV10 in VASP. The learned potential PET-MAD ranked its faces and endings, and with D3 chose the arrangement, and but for magnetic metals and some other magnets set the film's thinning and inner displacements and each slab's far face, which DFT holds as they are. r²SCAN+rVV10 in our DFT code (PAW, 480 eV, dipole correction) relaxed up to 6 Å on each side of the interface, and the same atoms of each slab alone, for up to three pairs of endings. The values are those of the pair with the highest work of separation less the cost of its two cuts, which is the potential's less what the bare slabs gain in DFT. Band edges are those of the unstrained bulk crystals in HSE06, plus any spin–orbit shift from r²SCAN in VASP, lined up by the atoms' potentials in each slab's middle, and followed to the interface along any field there.", "check_against_measurements": {"summary": "The valence offsets were compared with published measurements on 103 pairs, whatever face was measured, and the conduction offsets on 40, many of them derived from measured gaps. They were 0.91 and 0.93 eV off (root mean square). Half of the valence offsets were within 0.38 eV, but 19 missed by over 1 eV, and the worst by 3.9 eV. Sorted afterwards, those with a face that is said to be made neutral by a partly filled plane, or with a warning of a field, did no better than predicting no change, and those with a gap of over 6 eV were about 1.2 eV off. The work and the dipole are unchecked. About a fifth of the library was added after this comparison: most of its magnets, ordered alloys and semimetals, every crystal of over 24 atoms, and those with Pr, Nd or a noble gas.", "properties": {"valence offset": {"bar": "missed, with a mean error in a change of 0.92 eV, against a bar of 0.35 and 1.76 for predicting no change", "least_change_taken_as_resolved": "0.95 eV"}, "conduction offset": {"bar": "missed, with a mean error in a change of 0.70 eV, against a bar of 0.35 and 1.42 for predicting no change", "least_change_taken_as_resolved": "0.95 eV"}}}, "known_limit": "Our DFT code often warns that a k-mesh, which is shifted off Γ, lacks the crystal's symmetry. For 107 bulk crystals with that warning, the HSE06 gaps were within 0.1 eV of VASP's. Its effect on the slabs is untested.", "warnings": ["Under this face, AlInAs₂'s ordered cell has planes with unlike shares of In and Al, where a random alloy's are alike. So its bare levels and the values belong to this ordering and ending, and needn't be the alloy's.", "AlInAs₂ is a small ordered cell, which stands for a crystal whose mixed atoms are usually disordered. Its gap and band edges may differ from a random one's by a few tenths of an eV.", "Nothing tests how far the two crystals would react in time, or whether this interface could be grown. Other faces, endings or oxygen contents can give very different values."], "substrate": {"formula": "AlInAs2", "space_group": "P-4m2", "lattice_lengths_A": [4.14, 4.14, 5.898], "face": "(100)", "cells_in_the_ending": 1, "outer_planes_before_relaxing": "AlAs, InAs at 2.1 Å", "on_the_relaxed_bare_face": "each element's outermost atom lies at a depth of 0.0 Å for As, 0.8 Å for Al and 2.2 Å for In", "hse06_gap_eV": 1.4, "r2scan_rvv10_gap_without_spin_orbit_coupling_eV": 1.22, "spin_orbit_coupling_included": true, "bare_ionisation_energy_eV": 5.45, "bare_electron_affinity_eV": 4.05}, "film": {"formula": "Ba3P4", "space_group": "Fdd2", "lattice_lengths_A": [14.824, 18.217, 6.184], "face": "(110)", "cells_in_the_ending": 1, "outer_planes_before_relaxing": "P, Ba₂ at 0.7 Å, P₃ at 1.8 Å, Ba₂ at 2.6 Å", "on_the_relaxed_bare_face": "each element's outermost atom lies at a depth of 0.0 Å for P and 0.7 Å for Ba", "note": "The lattice lengths are the unstrained crystal's, and the bare levels the strained film's.", "hse06_gap_eV": 1.07, "r2scan_rvv10_gap_without_spin_orbit_coupling_eV": 0.64, "spin_orbit_coupling_included": true, "bare_ionisation_energy_eV": 3.46, "bare_electron_affinity_eV": 2.39}, "fit": "2 cells of Ba₃P₄(110) on 6 of AlInAs₂(100), with [1-10] along [001], in 146.5 Å² and 256 atoms; the film is strained by +0.4% and +0.4% in the plane and −0.1% along its normal", "values": {"valence_offset_eV": 0.44, "conduction_offset_eV": 0.11, "work_of_separation_J_per_m2": 0.71, "shortest_distance_across_A": 2.36, "interface_dipole_eV": -1.56, "alignment": "between types I and II, as the two conduction edges are nearly level"}, "standard_errors": {}, "definitions": {"valence_offset_eV": "The film's valence edge less the substrate's.", "conduction_offset_eV": "The film's conduction edge less the substrate's.", "work_of_separation_J_per_m2": "The energy to part the interface into two relaxed slabs, with the film still strained.", "shortest_distance_across_A": "The shortest distance between an atom of the substrate and one of the film.", "interface_dipole_eV": "How far joining raises the film's levels against the substrate's, from where a common vacuum level puts them."}, "search": ["the learned potential PET-MAD, with D3's dispersion, relaxed 32 placings of 2 pairs of endings, and has a work of separation of 0.74 J/m² for this one", "AlInAs₂ ends, before relaxing and in one cell of its face, in AlAs, InAs at 2.1 Å", "Ba₃P₄ ends, before relaxing and in one cell of its face, in P, Ba₂ at 0.7 Å, P₃ at 1.8 Å, Ba₂ at 2.6 Å", "AlInAs₂'s indices are on its ordered cell's axes, and its (100) is the (110) face of its parent zincblende"], "other_endings": ["in the same DFT with AlInAs₂ ending in InAs, AlAs at 2.1 Å, which ranks 0.04 J/m² behind: valence offset +0.46 eV, conduction offset +0.13 eV, dipole −1.41 eV and work of separation 0.67 J/m², with a bare ionisation energy of 5.33 eV for AlInAs₂ and P–In nearest across (its joined cell's furthest atom, of In, moved 0.67 Å)"], "bonding": "shortest distance across 2.36 Å (P–Al, the film's atom first); contacts within 1.17 times their covalent radii and 0.7 Å of both atoms' shortest: P–Al 1.4 per nm² at 2.36–2.40 Å, Ba–As 4.1 per nm² at 3.17–3.43 Å", "structure": {"cell_A": [[0.0, 11.796, 0.0], [-12.419, 0.0, 0.0], [0.0, 0.0, 61.44]], "symbols": "In As Al As In As Al As In As Al As In As Al As In As Al As In As Al As In As Al As In As Al As In As Al As In As Al As In As Al As In As Al As In As Al As In As Al As In As Al As In As Al As In As Al As In As Al As In As Al As In As Al As In As Al As In As Al As In As Al As In As Al As In As Al As In As Al As In As Al As In As Al As In As Al As In As Al As In As Al As In As Al As In As Al As In As Al As In As Al As In As Al As P Ba Ba P P P Ba Ba P P P Ba Ba P P Ba Ba P P P Ba Ba P P P Ba Ba P P Ba Ba P P P Ba Ba P P P Ba Ba P P Ba Ba P P P Ba Ba P P P Ba Ba P P Ba Ba P P P Ba Ba P P P Ba Ba P P Ba Ba P P P Ba Ba P P P Ba Ba P P Ba Ba P P P Ba Ba P P P Ba Ba P P Ba Ba P P P Ba Ba P P P Ba Ba P", "substrate_atoms": 144, "positions_from_the_learned_potential_A": [[-8.28, 11.36, 7.61], [-6.21, 4.08, 6.95], [-6.21, 2.95, 9.13], [-8.28, 1.6, 9.2], [-8.28, 11.78, 11.29], [-6.21, 4.27, 11.26], [-6.21, 2.95, 13.34], [-8.28, 1.6, 13.34], [-8.28, 0.0, 15.41], [-6.21, 4.3, 15.41], [-6.21, 2.95, 17.48], [-8.28, 1.6, 17.48], [-8.28, 0.0, 19.55], [-6.21, 4.3, 19.55], [-6.21, 2.95, 21.62], [-8.28, 1.6, 21.62], [-8.28, 0.0, 23.69], [-6.21, 4.3, 23.69], [-6.25, 2.9, 25.69], [-8.29, 1.53, 25.82], [-8.27, 11.78, 27.98], [-6.29, 4.41, 27.64], [-6.22, 2.68, 29.26], [-8.26, 1.62, 30.14], [-8.28, 5.46, 7.61], [-6.21, 9.97, 6.95], [-6.21, 8.85, 9.13], [-8.28, 7.5, 9.2], [-8.28, 5.88, 11.29], [-6.21, 10.16, 11.26], [-6.21, 8.85, 13.34], [-8.28, 7.5, 13.34], [-8.28, 5.9, 15.41], [-6.21, 10.2, 15.41], [-6.21, 8.85, 17.48], [-8.28, 7.5, 17.48], [-8.28, 5.9, 19.55], [-6.21, 10.2, 19.55], [-6.21, 8.85, 21.62], [-8.28, 7.5, 21.62], [-8.28, 5.9, 23.69], [-6.21, 10.2, 23.69], [-6.24, 8.88, 25.78], [-8.29, 7.51, 25.8], [-8.27, 6.13, 28.05], [-6.23, 10.14, 27.95], [-6.12, 8.73, 30.03], [-8.28, 7.44, 30.33], [-4.14, 11.36, 7.61], [-2.07, 4.08, 6.95], [-2.07, 2.95, 9.13], [-4.14, 1.6, 9.2], [-4.14, 11.78, 11.29], [-2.07, 4.27, 11.26], [-2.07, 2.95, 13.34], [-4.14, 1.6, 13.34], [-4.14, 0.0, 15.41], [-2.07, 4.3, 15.41], [-2.07, 2.95, 17.48], [-4.14, 1.6, 17.48], [-4.14, 0.0, 19.55], [-2.07, 4.3, 19.55], [-2.07, 2.95, 21.62], [-4.14, 1.6, 21.62], [-4.14, 0.0, 23.69], [-2.07, 4.3, 23.69], [-2.07, 2.87, 25.66], [-4.16, 1.56, 25.8], [-4.21, 11.78, 27.94], [-2.07, 4.34, 27.62], [-2.15, 2.67, 29.31], [-4.19, 1.59, 30.09], [-4.14, 5.46, 7.61], [-2.07, 9.97, 6.95], [-2.07, 8.85, 9.13], [-4.14, 7.5, 9.2], [-4.14, 5.88, 11.29], [-2.07, 10.16, 11.26], [-2.07, 8.85, 13.34], [-4.14, 7.5, 13.34], [-4.14, 5.9, 15.41], [-2.07, 10.2, 15.41], [-2.07, 8.85, 17.48], [-4.14, 7.5, 17.48], [-4.14, 5.9, 19.55], [-2.07, 10.2, 19.55], [-2.07, 8.85, 21.62], [-4.14, 7.5, 21.62], [-4.14, 5.9, 23.69], [-2.07, 10.2, 23.69], [-2.07, 8.85, 25.73], [-4.16, 7.55, 25.72], [-4.15, 5.89, 27.71], [-2.08, 10.21, 27.82], [-2.07, 8.4, 29.43], [-4.11, 7.23, 29.9], [-0.0, 11.36, 7.61], [-10.35, 4.08, 6.95], [-10.35, 2.95, 9.13], [-12.42, 1.6, 9.2], [-12.42, 11.78, 11.29], [-10.35, 4.27, 11.26], [-10.35, 2.95, 13.34], [0.0, 1.6, 13.34], [0.0, 0.0, 15.41], [-10.35, 4.3, 15.41], [-10.35, 2.95, 17.48], [0.0, 1.6, 17.48], [0.0, 0.0, 19.55], [-10.35, 4.3, 19.55], [-10.35, 2.95, 21.62], [0.0, 1.6, 21.62], [0.0, 0.0, 23.69], [-10.35, 4.3, 23.69], [-10.32, 2.93, 25.72], [-12.39, 1.57, 25.78], [-12.38, 11.75, 27.86], [-10.27, 4.41, 27.72], [-10.33, 2.68, 29.36], [-0.03, 1.64, 29.92], [-0.0, 5.46, 7.61], [-10.35, 9.97, 6.95], [-10.35, 8.85, 9.13], [-12.42, 7.5, 9.2], [-12.42, 5.88, 11.29], [-10.35, 10.16, 11.26], [-10.35, 8.85, 13.34], [0.0, 7.5, 13.34], [0.0, 5.9, 15.41], [-10.35, 10.2, 15.41], [-10.35, 8.85, 17.48], [0.0, 7.5, 17.48], [0.0, 5.9, 19.55], [-10.35, 10.2, 19.55], [-10.35, 8.85, 21.62], [0.0, 7.5, 21.62], [0.0, 5.9, 23.69], [-10.35, 10.2, 23.69], [-10.34, 8.87, 25.79], [-12.41, 7.51, 25.78], [-12.41, 5.92, 27.87], [-10.34, 10.14, 27.95], [-10.51, 8.77, 30.03], [-0.08, 7.25, 30.12], [-1.85, 0.76, 54.49], [-1.68, 3.78, 53.77], [-3.07, 9.8, 53.76], [-3.19, 1.09, 52.8], [-6.37, 8.76, 52.83], [-7.7, 6.97, 52.86], [-4.66, 6.47, 51.62], [-6.23, 0.34, 51.97], [-7.72, 5.51, 51.07], [-6.26, 3.8, 51.13], [-3.08, 11.5, 50.94], [-3.14, 2.8, 49.99], [-1.58, 8.66, 49.91], [-1.66, 0.04, 49.25], [-4.77, 7.86, 48.78], [-4.7, 11.05, 48.14], [-6.26, 5.06, 48.02], [-6.15, 8.19, 47.08], [-3.22, 4.12, 47.03], [-4.6, 2.38, 47.0], [-1.51, 1.6, 46.15], [-3.06, 7.5, 46.14], [-4.61, 0.82, 45.29], [-3.22, 10.88, 45.26], [-6.16, 6.82, 45.22], [-6.25, 9.94, 44.27], [-4.71, 3.95, 44.15], [-4.77, 7.14, 43.51], [-1.66, 3.16, 43.04], [-1.6, 6.35, 42.4], [-3.15, 0.36, 42.28], [-3.05, 3.49, 41.34], [-6.32, 11.22, 41.29], [-7.7, 9.48, 41.26], [-4.61, 8.7, 40.41], [-6.17, 2.8, 40.4], [-7.71, 7.92, 39.55], [-6.32, 6.18, 39.52], [-3.05, 2.12, 39.48], [-3.14, 5.24, 38.53], [-1.6, 11.05, 38.41], [-1.66, 2.44, 37.77], [-4.7, 10.26, 37.25], [-4.67, 1.64, 36.68], [-6.22, 7.51, 36.57], [-6.14, 10.66, 35.59], [-3.22, 6.55, 35.45], [-4.58, 4.78, 35.55], [-1.51, 3.97, 34.85], [-3.12, 9.92, 34.44], [-4.55, 3.3, 33.81], [-3.2, 1.55, 33.92], [-6.33, 9.25, 33.83], [-6.23, 0.69, 32.67], [-5.12, 6.43, 32.77], [-5.1, 9.62, 32.04], [-8.06, 0.76, 54.49], [-7.89, 3.78, 53.77], [-9.28, 9.8, 53.76], [-9.4, 1.09, 52.8], [-0.16, 8.76, 52.83], [-1.49, 6.97, 52.86], [-10.86, 6.47, 51.62], [-0.02, 0.34, 51.97], [-1.51, 5.51, 51.07], [-0.05, 3.8, 51.13], [-9.29, 11.5, 50.94], [-9.35, 2.8, 49.99], [-7.78, 8.66, 49.91], [-7.87, 0.04, 49.25], [-10.98, 7.86, 48.78], [-10.91, 11.05, 48.14], [-0.05, 5.06, 48.02], [-12.36, 8.19, 47.08], [-9.43, 4.12, 47.03], [-10.81, 2.38, 47.0], [-7.72, 1.6, 46.15], [-9.27, 7.5, 46.14], [-10.82, 0.82, 45.29], [-9.43, 10.88, 45.26], [-12.37, 6.82, 45.22], [-0.04, 9.94, 44.27], [-10.92, 3.95, 44.15], [-10.98, 7.14, 43.51], [-7.87, 3.16, 43.04], [-7.8, 6.35, 42.4], [-9.36, 0.36, 42.28], [-9.26, 3.49, 41.34], [-0.11, 11.22, 41.29], [-1.49, 9.48, 41.26], [-10.82, 8.7, 40.41], [-12.38, 2.8, 40.4], [-1.5, 7.92, 39.55], [-0.11, 6.18, 39.52], [-9.26, 2.12, 39.48], [-9.35, 5.24, 38.53], [-7.81, 11.05, 38.41], [-7.87, 2.44, 37.77], [-11.03, 10.27, 37.32], [-10.95, 1.67, 36.71], [-0.01, 7.48, 36.5], [-12.37, 10.53, 35.53], [-9.27, 6.53, 35.54], [-10.76, 4.85, 35.53], [-7.71, 3.84, 34.98], [-9.25, 10.09, 34.72], [-10.72, 3.35, 33.81], [-9.46, 1.55, 33.96], [-12.32, 9.21, 33.63], [-12.41, 0.65, 32.91], [-10.54, 6.49, 32.63], [-10.75, 9.89, 32.14]], "relaxed_positions_A": [[-8.28, 11.36, 7.61], [-6.21, 4.08, 6.95], [-6.21, 2.95, 9.13], [-8.28, 1.6, 9.2], [-8.28, 11.78, 11.29], [-6.21, 4.27, 11.26], [-6.21, 2.95, 13.34], [-8.28, 1.6, 13.34], [-8.28, 0.0, 15.41], [-6.21, 4.3, 15.41], [-6.21, 2.95, 17.48], [-8.28, 1.6, 17.48], [-8.28, 0.0, 19.55], [-6.21, 4.3, 19.55], [-6.21, 2.95, 21.62], [-8.28, 1.6, 21.62], [-8.28, 0.0, 23.69], [-6.21, 4.3, 23.69], [-6.24, 2.92, 25.71], [-8.29, 1.54, 25.82], [-8.28, 11.78, 27.98], [-6.29, 4.4, 27.67], [-6.22, 2.63, 29.27], [-8.26, 1.58, 30.14], [-8.28, 5.46, 7.61], [-6.21, 9.97, 6.95], [-6.21, 8.85, 9.13], [-8.28, 7.5, 9.2], [-8.28, 5.88, 11.29], [-6.21, 10.16, 11.26], [-6.21, 8.85, 13.34], [-8.28, 7.5, 13.34], [-8.28, 5.9, 15.41], [-6.21, 10.2, 15.41], [-6.21, 8.85, 17.48], [-8.28, 7.5, 17.48], [-8.28, 5.9, 19.55], [-6.21, 10.2, 19.55], [-6.21, 8.85, 21.62], [-8.28, 7.5, 21.62], [-8.28, 5.9, 23.69], [-6.21, 10.2, 23.69], [-6.24, 8.88, 25.79], [-8.29, 7.5, 25.81], [-8.26, 6.13, 28.07], [-6.23, 10.14, 27.95], [-6.11, 8.75, 30.05], [-8.27, 7.46, 30.33], [-4.14, 11.36, 7.61], [-2.07, 4.08, 6.95], [-2.07, 2.95, 9.13], [-4.14, 1.6, 9.2], [-4.14, 11.78, 11.29], [-2.07, 4.27, 11.26], [-2.07, 2.95, 13.34], [-4.14, 1.6, 13.34], [-4.14, 0.0, 15.41], [-2.07, 4.3, 15.41], [-2.07, 2.95, 17.48], [-4.14, 1.6, 17.48], [-4.14, 0.0, 19.55], [-2.07, 4.3, 19.55], [-2.07, 2.95, 21.62], [-4.14, 1.6, 21.62], [-4.14, 0.0, 23.69], [-2.07, 4.3, 23.69], [-2.07, 2.87, 25.68], [-4.16, 1.55, 25.8], [-4.21, 11.79, 27.94], [-2.07, 4.33, 27.63], [-2.15, 2.65, 29.32], [-4.18, 1.56, 30.11], [-4.14, 5.46, 7.61], [-2.07, 9.97, 6.95], [-2.07, 8.85, 9.13], [-4.14, 7.5, 9.2], [-4.14, 5.88, 11.29], [-2.07, 10.16, 11.26], [-2.07, 8.85, 13.34], [-4.14, 7.5, 13.34], [-4.14, 5.9, 15.41], [-2.07, 10.2, 15.41], [-2.07, 8.85, 17.48], [-4.14, 7.5, 17.48], [-4.14, 5.9, 19.55], [-2.07, 10.2, 19.55], [-2.07, 8.85, 21.62], [-4.14, 7.5, 21.62], [-4.14, 5.9, 23.69], [-2.07, 10.2, 23.69], [-2.07, 8.85, 25.74], [-4.16, 7.54, 25.72], [-4.15, 5.89, 27.73], [-2.09, 10.22, 27.83], [-2.08, 8.4, 29.45], [-4.11, 7.24, 29.92], [-0.0, 11.36, 7.61], [-10.35, 4.08, 6.95], [-10.35, 2.95, 9.13], [-12.42, 1.6, 9.2], [-12.42, 11.78, 11.29], [-10.35, 4.27, 11.26], [-10.35, 2.95, 13.34], [0.0, 1.6, 13.34], [0.0, 0.0, 15.41], [-10.35, 4.3, 15.41], [-10.35, 2.95, 17.48], [0.0, 1.6, 17.48], [0.0, 0.0, 19.55], [-10.35, 4.3, 19.55], [-10.35, 2.95, 21.62], [0.0, 1.6, 21.62], [0.0, 0.0, 23.69], [-10.35, 4.3, 23.69], [-10.33, 2.94, 25.73], [-12.39, 1.56, 25.78], [-12.38, 11.75, 27.88], [-10.27, 4.42, 27.74], [-10.31, 2.67, 29.38], [-0.03, 1.64, 29.94], [-0.0, 5.46, 7.61], [-10.35, 9.97, 6.95], [-10.35, 8.85, 9.13], [-12.42, 7.5, 9.2], [-12.42, 5.88, 11.29], [-10.35, 10.16, 11.26], [-10.35, 8.85, 13.34], [0.0, 7.5, 13.34], [0.0, 5.9, 15.41], [-10.35, 10.2, 15.41], [-10.35, 8.85, 17.48], [0.0, 7.5, 17.48], [0.0, 5.9, 19.55], [-10.35, 10.2, 19.55], [-10.35, 8.85, 21.62], [0.0, 7.5, 21.62], [0.0, 5.9, 23.69], [-10.35, 10.2, 23.69], [-10.34, 8.87, 25.79], [-12.42, 7.5, 25.78], [-12.41, 5.91, 27.89], [-10.34, 10.14, 27.95], [-10.5, 8.78, 30.06], [-0.08, 7.26, 30.12], [-1.83, 0.8, 54.51], [-1.66, 3.83, 53.78], [-3.05, 9.85, 53.78], [-3.17, 1.14, 52.82], [-6.35, 8.81, 52.84], [-7.68, 7.02, 52.88], [-4.64, 6.52, 51.64], [-6.22, 0.39, 51.99], [-7.7, 5.56, 51.09], [-6.24, 3.85, 51.15], [-3.06, 11.54, 50.96], [-3.12, 2.85, 50.01], [-1.56, 8.71, 49.93], [-1.65, 0.09, 49.27], [-4.75, 7.9, 48.8], [-4.68, 11.1, 48.16], [-6.24, 5.11, 48.04], [-6.14, 8.23, 47.1], [-3.2, 4.17, 47.05], [-4.58, 2.43, 47.02], [-1.49, 1.65, 46.17], [-3.05, 7.55, 46.16], [-4.59, 0.87, 45.31], [-3.2, 10.93, 45.28], [-6.14, 6.87, 45.24], [-6.23, 9.99, 44.28], [-4.69, 4.0, 44.17], [-4.75, 7.18, 43.53], [-1.64, 3.21, 43.06], [-1.58, 6.4, 42.42], [-3.13, 0.41, 42.3], [-3.03, 3.53, 41.36], [-6.31, 11.27, 41.31], [-7.69, 9.52, 41.28], [-4.6, 8.75, 40.43], [-6.15, 2.85, 40.42], [-7.69, 7.97, 39.57], [-6.3, 6.23, 39.54], [-3.04, 2.17, 39.5], [-3.13, 5.29, 38.54], [-1.58, 11.1, 38.43], [-1.65, 2.48, 37.79], [-4.69, 10.27, 37.27], [-4.64, 1.65, 36.68], [-6.2, 7.51, 36.58], [-6.15, 10.67, 35.62], [-3.21, 6.54, 35.41], [-4.58, 4.77, 35.55], [-1.53, 3.96, 34.79], [-3.1, 9.88, 34.48], [-4.57, 3.29, 33.81], [-3.21, 1.52, 33.87], [-6.33, 9.29, 33.84], [-6.22, 0.63, 32.71], [-5.15, 6.43, 32.8], [-5.06, 9.58, 32.05], [-8.04, 0.8, 54.51], [-7.87, 3.83, 53.78], [-9.26, 9.85, 53.78], [-9.38, 1.14, 52.82], [-0.14, 8.81, 52.84], [-1.48, 7.02, 52.88], [-10.85, 6.52, 51.64], [-0.01, 0.39, 51.99], [-1.49, 5.56, 51.09], [-0.03, 3.85, 51.15], [-9.27, 11.54, 50.96], [-9.33, 2.85, 50.01], [-7.77, 8.71, 49.93], [-7.86, 0.09, 49.27], [-10.96, 7.9, 48.8], [-10.89, 11.1, 48.16], [-0.03, 5.11, 48.04], [-12.35, 8.23, 47.1], [-9.41, 4.17, 47.05], [-10.79, 2.43, 47.02], [-7.7, 1.65, 46.17], [-9.26, 7.55, 46.16], [-10.8, 0.87, 45.31], [-9.41, 10.93, 45.28], [-12.35, 6.87, 45.24], [-0.02, 9.99, 44.28], [-10.9, 4.0, 44.17], [-10.96, 7.18, 43.53], [-7.85, 3.21, 43.06], [-7.79, 6.4, 42.42], [-9.34, 0.41, 42.3], [-9.24, 3.53, 41.36], [-0.1, 11.27, 41.31], [-1.48, 9.52, 41.28], [-10.8, 8.75, 40.43], [-12.36, 2.85, 40.42], [-1.48, 7.97, 39.57], [-0.09, 6.23, 39.54], [-9.25, 2.17, 39.5], [-9.34, 5.29, 38.54], [-7.79, 11.1, 38.43], [-7.86, 2.48, 37.79], [-11.02, 10.27, 37.35], [-10.92, 1.68, 36.72], [0.01, 7.47, 36.53], [-12.37, 10.52, 35.57], [-9.27, 6.51, 35.54], [-10.77, 4.83, 35.51], [-7.72, 3.82, 34.96], [-9.25, 10.02, 34.75], [-10.7, 3.33, 33.77], [-9.46, 1.5, 33.94], [-12.32, 9.21, 33.66], [-12.39, 0.61, 32.93], [-10.56, 6.5, 32.68], [-10.73, 9.86, 32.15]], "largest_force_eV_per_A": 0.019}, "run_times": ["structure search with the learned potential PET-MAD and D3 (256 atoms): 690 s on 16 vCPUs (AMD EPYC).", "r²SCAN+rVV10 potentials and edges of a bulk crystal in our DFT code, 2 runs (4 to 14 atoms): 4 to 18 s each on 16 vCPUs (AMD EPYC, Intel Xeon).", "HSE06 band edges of a bulk crystal in our DFT code, 2 runs (4 to 14 atoms): 7 to 19 s each on 16 vCPUs (AMD EPYC).", "r²SCAN+rVV10 relaxation of a slab in our DFT code, 5 runs (112 to 256 atoms): 135 to 3,006 s each on 16 vCPUs (Intel Xeon).", "r²SCAN+rVV10 single point of a slab in our DFT code, 5 runs (112 to 256 atoms): 79 to 774 s each on 16 vCPUs (Intel Xeon)."]}